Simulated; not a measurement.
{"formula": "Ba3InRh2O9", "space_group": "P6_3/mmc", "property": "orbital make-up of the electronic states", "method": {"name": "r²SCAN, with Löwdin's projections of the states", "program": "our DFT code", "known_error": "In our tests on 61 crystals, our DFT code and VASP agreed within 0.05 eV on a centre and 1 point on a share nine times in ten, but another choice of orbitals often changes a share by 10 to 60% of itself, and typically moves a centre by 0.1 eV, or by 0.3 for an early metal's d and 0.7 for a metal's p."}, "notes": ["Our DFT code projects the states on free atoms' orbitals, made orthogonal by Löwdin's method, and our own script averages over energy, so counts and shares are approximate.", "A shell's centre is the mean energy of the middle 80% of its filled states, over all its element's atoms, and its marks are the means around their 10% and 90% points. Its count includes its share of the bonds, so a formally empty shell has one too.", "What a shell has below the lowest energy that is counted, as in the 2s bands of N, O and F, is left out, so its count can be short.", "Energies are from the valence-band top, and states are counted down to −12 eV, or −17 for Ba 5p and In 5s. A shell may have gaps between its marks, so its centre is a mean and needn't be a level. Weight in a distant band can pull a mark far out, and the centre too.", "The shares of the highest filled and the lowest empty state are means over any states that are degenerate with them. Those within 0.3 eV can differ, since a flatter band nearby can outweigh that state.", "The rest of the states lies in shells that aren't named, such as most elements' outer s, or in no orbital, as between the atoms. Most metals' empty p shells aren't projected on, so their neighbours' counts and shares take in part of that weight.", "The empty d shell of Ba is projected on for the shares, and not for the counts.", "The d shell of Ba is wide enough to take in part of the neighbours' states, so its weight in the filled states can be too high.", "These states are calculated without spin–orbit coupling, which would split Ba 5p and In 5p.", "The remaining notes are on the crystal's structure and ground state.", "r²SCAN can choose the wrong magnetic order, or give one to a crystal that really has none."], "caution": "The crystal's structure or ground state is in some doubt; see the notes after the results.", "structure": {"cell": {"a": 5.82, "c": 14.424}, "sites": [["Ba", "2b", 0, 0, 0.25], ["Ba", "4f", "1/3", "2/3", 0.0871], ["In", "2a", 0, 0, 0], ["Rh", "4f", "1/3", "2/3", 0.6604], ["O", "6h", 0.5156, 0.0312, 0.25], ["O", "12k", 0.1723, 0.3446, 0.5847]], "relaxed_in": "r²SCAN", "starting_structure": "a guess, made by putting other elements into another crystal's structure, and relaxing or resizing it with learned potentials"}, "values": {"filled_shells": {"Ba 5p": {"electrons_per_atom": 5.9, "centre_eV": -11.42, "lower_mark_eV": -11.7, "upper_mark_eV": -10.6}, "In 5s": {"electrons_per_atom": 0.5, "centre_eV": -6.63, "lower_mark_eV": -7.1, "upper_mark_eV": -4.1}, "In 5p": {"electrons_per_atom": 0.7, "centre_eV": -4.5, "lower_mark_eV": -8.3, "upper_mark_eV": -1.6}, "Rh 4d": {"electrons_per_atom": 6.8, "centre_eV": -3.95, "lower_mark_eV": -6.3, "upper_mark_eV": -0.4}, "O 2p": {"electrons_per_atom": 5.0, "centre_eV": -2.91, "lower_mark_eV": -5.9, "upper_mark_eV": -1.0}}, "shares_within_0.3_eV_of_the_valence_band_top_percent": {"O 2p": 51, "Rh 4d": 44, "Ba 5d": 3, "the rest": 2}, "shares_within_0.3_eV_of_the_conduction_band_bottom_percent": {"Rh 4d": 48, "O 2p": 46, "Ba 5d": 3, "the rest": 3}, "shares_of_the_highest_filled_state_percent": {"O 2p": 56, "Rh 4d": 40, "Ba 5d": 3, "the rest": 2}, "shares_of_the_lowest_empty_state_percent": {"Rh 4d": 51, "O 2p": 41, "Ba 5d": 5, "the rest": 3}}, "ground_state": {"method": "r²SCAN", "program": "our DFT code", "energy_above_hull_meV_per_atom": 0, "magnetic_order": "antiferromagnetic"}, "notes_on_the_results": {"notes": ["The highest energy at which Ba 5p holds most of the states is −11.14 eV, and the next band begins 4.05 eV above that.", "The remaining notes are on the crystal's structure and ground state.", "Without a U, the gap in r²SCAN of a compound with moments on an open d shell can be several times too narrow.", "The ground state leaves out spin–orbit coupling, which is strong on Rh, and can change or remove the moments, and with them the order and any gap."]}, "run_times": {"this_property": ["Our DFT code, r²SCAN single point with density of states, 2 runs (60 atoms, 45 k-points, 240-point k-mesh for the density of states, spin-polarised): 6.3 to 7.5 min each on 16 vCPUs (AMD EPYC).", "Of these, the runs added for the analysis of the shells (methods run: r²SCAN) used 1.7 vCPU-hours.", "Of these, the runs added for the analysis of the band edges (methods run: r²SCAN) used 2.0 vCPU-hours.", "A calculation may also rest on runs that weren't added for it."]}}